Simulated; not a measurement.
{"series": "Ordered monolayers: R = benzyl; bare monoclinic WO₃(001); 3.69 molecules per nm²", "what_changes": "the head", "about": "These values are gathered from the members' own records, and the series may have further members that aren't given here. A pair of members is compared in the methods that have both. The methods disagree on it if two put it in opposite orders, each by more than any stated margin, and it's otherwise too close to tell if one is within that margin. Signs are counted likewise. A percentage is null where the mean size is within the margin. Agreement between methods doesn't show that they're right.", "quantities": [{"quantity": "the energy of the equation, per molecule, in eV", "methods_and_checks": ["Plane-wave PAW DFT in VASP 6.6.1, at 0 K with no vibrations. rev-vdW-DF2 relaxed the structures, and r²SCAN+rVV10, optB88-vdW and BEEF-vdW are single points on those. These calculations missed our marks against measured monolayers, as their changes of work function are off by 69 to 87%, mostly too negative, and their energies are unchecked. A second, harder search of 55 random layers found a packing over 0.1 eV lower for 3 of them, by up to 0.3 eV (16%). It moved their changes of work function, which depend strongly on the packing, by about 0.14 eV (12%) on average, and by up to 1.6 eV."], "members": [{"member": "R–COOH → RCOO* + H*", "note": "Protons moved as it relaxed. In each cell the molecules have given none to the face, where by the equation they give 2. The values are of the relaxed structure.", "rev-vdW-DF2": -1.63, "r²SCAN+rVV10": -1.78, "optB88-vdW": -1.9, "BEEF-vdW": -1.16}, {"member": "R–PO(OH)₂ → RPO₃H* + H*", "note": "Protons moved as it relaxed. In each cell the molecules have given none to the face, where by the equation they give 2. The values are of the relaxed structure.", "rev-vdW-DF2": -2.36, "r²SCAN+rVV10": -2.5, "optB88-vdW": -2.64, "BEEF-vdW": -1.72}, {"member": "R–SH → RS* + H*", "note": "Protons moved as it relaxed. In each cell the molecules have given none to the face, where by the equation they give 2. The values are of the relaxed structure.", "rev-vdW-DF2": -1.36, "r²SCAN+rVV10": -1.43, "optB88-vdW": -1.59, "BEEF-vdW": -0.93}], "agreement": {"margin": 0.1, "all methods": {"on_each_member's_sign": {"agree": 3, "disagree": 0}, "on_each_pair's_order": {"agree": 3, "disagree": 0}}, "r²SCAN+rVV10 against rev-vdW-DF2": {"on_each_member's_sign": {"agree": 3, "disagree": 0}, "on_each_pair's_order": {"agree": 3, "disagree": 0}, "mean_difference": -0.12, "mean_absolute_difference_as_percent_of_the_mean_size": 6.7, "mean_absolute_difference_in_changes_between_members_as_percent_of_their_mean_size": 8.0}, "optB88-vdW against rev-vdW-DF2": {"on_each_member's_sign": {"agree": 3, "disagree": 0}, "on_each_pair's_order": {"agree": 3, "disagree": 0}, "mean_difference": -0.26, "mean_absolute_difference_as_percent_of_the_mean_size": 14.6, "mean_absolute_difference_in_changes_between_members_as_percent_of_their_mean_size": 5.0}, "BEEF-vdW against rev-vdW-DF2": {"on_each_member's_sign": {"agree": 3, "disagree": 0}, "on_each_pair's_order": {"agree": 3, "disagree": 0}, "mean_difference": 0.513, "mean_absolute_difference_as_percent_of_the_mean_size": 28.8, "mean_absolute_difference_in_changes_between_members_as_percent_of_their_mean_size": 21.0}}}, {"quantity": "the change of work function, in eV", "methods_and_checks": ["Plane-wave PAW DFT in VASP 6.6.1, at 0 K with no vibrations. rev-vdW-DF2 relaxed the structures, and r²SCAN+rVV10, optB88-vdW and BEEF-vdW are single points on those. These calculations missed our marks against measured monolayers, as their changes of work function are off by 69 to 87%, mostly too negative, and their energies are unchecked. A second, harder search of 55 random layers found a packing over 0.1 eV lower for 3 of them, by up to 0.3 eV (16%). It moved their changes of work function, which depend strongly on the packing, by about 0.14 eV (12%) on average, and by up to 1.6 eV."], "members": [{"member": "R–COOH → RCOO* + H*", "note": "Protons moved as it relaxed. In each cell the molecules have given none to the face, where by the equation they give 2. The values are of the relaxed structure.", "rev-vdW-DF2": -2.08, "r²SCAN+rVV10": -2.12, "optB88-vdW": -2.09, "BEEF-vdW": -2.07}, {"member": "R–PO(OH)₂ → RPO₃H* + H*", "note": "Protons moved as it relaxed. In each cell the molecules have given none to the face, where by the equation they give 2. The values are of the relaxed structure.", "rev-vdW-DF2": -1.79, "r²SCAN+rVV10": -1.79, "optB88-vdW": -1.81, "BEEF-vdW": -1.79}, {"member": "R–SH → RS* + H*", "note": "Protons moved as it relaxed. In each cell the molecules have given none to the face, where by the equation they give 2. The values are of the relaxed structure.", "rev-vdW-DF2": -2.01, "r²SCAN+rVV10": -2.03, "optB88-vdW": -2.02, "BEEF-vdW": -1.98}], "agreement": {"margin": 0.3, "all methods": {"on_each_member's_sign": {"agree": 3, "disagree": 0}, "on_each_pair's_order": {"agree": 0, "disagree": 0, "too_close_to_tell": 3}}, "r²SCAN+rVV10 against rev-vdW-DF2": {"on_each_member's_sign": {"agree": 3, "disagree": 0}, "on_each_pair's_order": {"agree": 0, "disagree": 0, "too_close_to_tell": 3}, "mean_difference": -0.02, "mean_absolute_difference_as_percent_of_the_mean_size": 1.0, "mean_absolute_difference_in_changes_between_members_as_percent_of_their_mean_size": null}, "optB88-vdW against rev-vdW-DF2": {"on_each_member's_sign": {"agree": 3, "disagree": 0}, "on_each_pair's_order": {"agree": 0, "disagree": 0, "too_close_to_tell": 3}, "mean_difference": -0.0133, "mean_absolute_difference_as_percent_of_the_mean_size": 0.7, "mean_absolute_difference_in_changes_between_members_as_percent_of_their_mean_size": null}, "BEEF-vdW against rev-vdW-DF2": {"on_each_member's_sign": {"agree": 3, "disagree": 0}, "on_each_pair's_order": {"agree": 0, "disagree": 0, "too_close_to_tell": 3}, "mean_difference": 0.0133, "mean_absolute_difference_as_percent_of_the_mean_size": 0.7, "mean_absolute_difference_in_changes_between_members_as_percent_of_their_mean_size": null}}}]}